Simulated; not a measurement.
{"material": "C2/m Nb₆C₅(11-1) on I4/mcm CsN₃(101)", "family": "metals on semiconductors and insulators", "design": {"substrate": "CsN3", "film": "Nb6C5", "fit": 1}, "method": "One abrupt interface between two stoichiometric slabs in vacuum, at 0 K, with the film strained to the substrate. Indices are on the axes of each space group's standard setting. Each crystal was relaxed beforehand in r²SCAN+rVV10 in VASP. The learned potential PET-MAD ranked its faces and endings, and with D3 chose the arrangement, and but for magnetic metals and some other magnets set the film's thinning and inner displacements and each slab's far face, which DFT holds as they are. r²SCAN+rVV10 in our DFT code (PAW, 480 eV, dipole correction) relaxed up to 6 Å on each side of the interface, and the same atoms of each slab alone, for up to three pairs of endings. The values are those of the pair with the highest work of separation less the cost of its two cuts, which is the potential's less what the bare slabs gain in DFT. Band edges are those of the unstrained bulk crystals in HSE06, plus any spin–orbit shift from r²SCAN in VASP, lined up by the atoms' potentials in each slab's middle, and followed to the interface along any field there.", "check_against_measurements": {"summary": "The barriers were compared with published measurements on 249 pairs, whatever face was measured and with a pair's two barriers related by its measured gap, and were 0.45 eV off for electrons and 0.53 for holes (root mean square), with the largest misses on wide gaps. Their differences between two substrates under one metal beat predicting none, though for electrons only narrowly without the gaps of over 5 eV, but those between two metals on one substrate didn't: they were 0.44 eV off against 0.38, though 70% of those measured at 0.2 eV or more had the right sign. The works were compared with those of 62 pairs, mostly from liquid drops on ceramics or glass and then raised by 28% (the median by which the solid metals' calculated surface energies exceed their liquids' measured surface tensions), and were 0.76 J/m² too high on average, most of all on nitrides, SiC and diamond, and their differences were worse than predicting none (1.04 against 0.54 J/m²). The dipole is unchecked. Where two metals' barriers were calculated to differ by 0.65 eV or more, the measured difference was typically a third of that, so a ranking of metals is the calculation's, and may not hold in real contacts. The 25 electron barriers that were calculated at 0.6 eV or less, with 1.5 eV or more for holes, were 0.5 eV too low on average. About a fifth of the library was added after this comparison: most of its magnets, ordered alloys and semimetals, every crystal of over 24 atoms, and those with Pr, Nd or a noble gas. Eleven electron barriers with those metals, seven of them Cr's, were then 0.77 eV off, or 0.43 without Cr on BN, which was 2.2 eV too low. Three more were stopped unfinished.", "properties": {"electron barrier": {"bar": "missed, with an error in a change of substrate of 0.63 eV, against a bar of 0.40 and 1.31 for predicting no change", "least_change_taken_as_resolved": "0.65 eV"}, "hole barrier": {"bar": "missed, with an error in a change of substrate of 0.80 eV, against a bar of 0.40 and 1.71 for predicting no change", "least_change_taken_as_resolved": "0.8 eV"}}, "failed": {"a barrier's change between two metals on one substrate": "an error of 0.44 eV, against a bar of 0.40 and 0.38 for predicting no change", "work of separation": "an error in a change of 1.04 J/m², against a bar of 0.45 and 0.54 for predicting no change"}}, "known_limit": "Against measurements of liquid metals on crystals with a gap, this method's works of separation did worse than predicting no change. They are those of ideal, clean faces, and can be many times the measured ones, above all on diamond, SiC and nitrides. Our DFT code often warns that a k-mesh, which is shifted off Γ, lacks the crystal's symmetry. For 107 bulk crystals with that warning, the HSE06 gaps were within 0.1 eV of VASP's. Its effect on the slabs is untested.", "warnings": ["Nothing tests how far the two crystals would react in time, or whether this interface could be grown. Other faces, endings or oxygen contents can give very different values."], "caution": "Some of these results are doubtful; see the notes after them.", "substrate": {"formula": "CsN3", "space_group": "I4/mcm", "lattice_lengths_A": [6.496, 6.496, 7.977], "face": "(101)", "cells_in_the_ending": 2, "outer_planes_before_relaxing": "N, N at 0.6 Å, N at 1.3 Å, Cs₂ at 1.9 Å", "on_the_relaxed_bare_face": "each element's outermost atom lies at a depth of 0.0 Å for N and 1.1 Å for Cs", "hse06_gap_eV": 5.4, "r2scan_rvv10_gap_without_spin_orbit_coupling_eV": 4.51, "spin_orbit_coupling_included": true, "bare_ionisation_energy_eV": 6.09, "bare_electron_affinity_eV": 0.68}, "film": {"formula": "Nb6C5", "space_group": "C2/m", "lattice_lengths_A": [5.478, 9.474, 5.469], "face": "(11-1)", "cells_in_the_ending": 1, "outer_planes_before_relaxing": "Nb₂, C₂ at 0.7 Å, Nb₂ at 1.3 Å, C₂ at 2.0 Å", "on_the_relaxed_bare_face": "each element's outermost atom lies at a depth of 0.0 Å for Nb and 0.4 Å for C", "note": "The lattice lengths are the unstrained crystal's, and the bare levels the strained film's.", "bare_work_function_eV": 3.59}, "fit": "4 cells of Nb₆C₅(11-1) on 4 of CsN₃(101), with [101] along [010], in 133.7 Å² and 260 atoms; the film is strained by +3.1% and −1.8% in the plane and −0.1% along its normal", "values": {"electron_barrier_eV": 1.09, "hole_barrier_eV": 4.31, "work_of_separation_J_per_m2": 1.62, "shortest_distance_across_A": 1.99, "interface_dipole_eV": 1.81}, "standard_errors": {}, "definitions": {"electron_barrier_eV": "The substrate's conduction edge less the Fermi level.", "hole_barrier_eV": "The Fermi level less the substrate's valence edge.", "work_of_separation_J_per_m2": "The energy to part the interface into two relaxed slabs, with the film still strained.", "shortest_distance_across_A": "The shortest distance between an atom of the substrate and one of the film.", "interface_dipole_eV": "How far joining raises the film's levels against the substrate's, from where a common vacuum level puts them."}, "search": ["the learned potential PET-MAD, with D3's dispersion, relaxed 128 placings of 4 pairs of endings, and has a work of separation of 1.62 J/m² for this one", "CsN₃(101) is made neutral by a partly filled outer plane, and ends, before relaxing and in 2 cells of its face, in N, N at 0.6 Å, N at 1.3 Å, Cs₂ at 1.9 Å", "Nb₆C₅ ends, before relaxing and in one cell of its face, in Nb₂, C₂ at 0.7 Å, Nb₂ at 1.3 Å, C₂ at 2.0 Å"], "other_endings": ["in the same DFT with CsN₃ ending in Cs, N₂ at 0.6 Å, N₂ at 1.3 Å, N₂ at 1.9 Å, which ranks 0.58 J/m² behind: electron barrier 2.43 eV, hole barrier 2.98 eV, dipole +1.39 eV and work of separation 1.05 J/m², with a bare ionisation energy of 5.17 eV for CsN₃ and Nb–N nearest across (its joined cell's furthest atom, of N, moved 1.52 Å; less sure, for a rearranged joined cell and a rearranged bare slab)", "in the same DFT with Nb₆C₅ ending in C, Nb₂ at 0.7 Å, C₂ at 1.4 Å, Nb₂ at 2.0 Å, which ranks 0.82 J/m² behind: electron barrier 1.67 eV, hole barrier 3.73 eV, dipole +1.97 eV and work of separation 0.81 J/m², with a bare work function of 4.33 eV for Nb₆C₅ and Nb–N nearest across (its joined cell's furthest atom, of N, moved 2.00 Å; less sure, for a rearranged joined cell)"], "bonding": "shortest distance across 1.99 Å (Nb–N, the film's atom first); contacts within 1.17 times their covalent radii and 0.7 Å of both atoms' shortest: Nb–N 9.0 per nm² at 1.99–2.42 Å, C–Cs 3.0 per nm² at 3.25–3.40 Å, Nb–Cs 0.7 per nm² at 3.95 Å", "structure": {"cell_A": [[3.469, 5.493, 0.0], [-17.397, 10.986, 0.0], [0.0, 0.0, 46.08]], "symbols": "N N N Cs Cs N N N N N N Cs Cs N N N N N N Cs Cs N N N N N N Cs Cs N N N N N N Cs Cs N N N N N N Cs Cs N N N N N N Cs Cs N N N N N N Cs Cs N N N N N N Cs Cs N N N N N N Cs Cs N N N N N N Cs Cs N N N N N N Cs Cs N N N N N N Cs Cs N N N N N N Cs Cs N N N N N N Cs Cs N N N N N N Cs Cs N N N C Nb Nb C C Nb Nb C C Nb Nb C Nb Nb C C Nb Nb C C Nb Nb C Nb Nb C C Nb Nb C C Nb Nb C Nb Nb C C Nb Nb C C Nb Nb C Nb Nb C C Nb Nb C C Nb Nb C Nb Nb C C Nb Nb C C Nb Nb C Nb Nb C C Nb Nb C C Nb Nb C Nb Nb C C Nb Nb C C Nb Nb C Nb Nb C C Nb Nb C C Nb Nb C Nb Nb C C Nb Nb C C Nb Nb C Nb Nb C C Nb Nb C C Nb Nb C Nb Nb C C Nb Nb C C Nb Nb", "substrate_atoms": 128, "positions_from_the_learned_potential_A": [[-4.2, 3.27, 6.71], [-1.84, 8.67, 7.08], [-2.96, 8.55, 7.46], [-4.9, 10.77, 7.95], [-2.37, 5.49, 7.83], [0.82, 6.14, 8.79], [-5.4, 6.26, 8.75], [-2.66, 1.7, 9.32], [-5.42, 7.29, 9.3], [-2.66, 2.74, 9.86], [-5.44, 8.32, 9.87], [0.28, 3.69, 10.66], [-5.74, 3.65, 10.53], [-7.98, 6.02, 11.06], [-1.88, 6.02, 11.08], [-2.71, 5.55, 11.77], [3.36, 5.55, 11.76], [-3.54, 5.08, 12.47], [2.55, 5.08, 12.47], [-5.68, 7.43, 13.08], [-3.07, 1.94, 13.08], [-0.03, 2.87, 13.69], [-2.64, 8.36, 13.69], [-0.03, 3.86, 14.34], [-6.11, 3.86, 14.34], [-0.03, 4.85, 14.99], [-6.11, 4.85, 14.99], [-0.45, 0.29, 15.6], [-3.07, 5.78, 15.6], [-5.22, 8.13, 16.21], [-2.6, 2.63, 16.21], [-3.5, 2.21, 16.85], [-6.11, 7.7, 16.85], [-0.92, 7.27, 17.5], [-7.0, 7.27, 17.5], [-3.07, 9.62, 18.11], [-0.45, 4.13, 18.11], [2.59, 5.06, 18.72], [-3.5, 5.06, 18.72], [-0.88, 0.56, 19.37], [-3.5, 6.05, 19.37], [-0.88, 1.55, 20.02], [-3.5, 7.04, 20.02], [-6.54, 7.97, 20.63], [-0.45, 7.97, 20.63], [-6.15, 4.86, 21.25], [-0.02, 4.78, 21.43], [-0.86, 4.28, 22.09], [-3.35, 9.78, 22.01], [-1.72, 3.8, 22.74], [-4.02, 9.24, 22.8], [-3.89, 6.13, 22.94], [2.35, 6.16, 23.07], [-7.03, 8.21, 24.09], [-0.85, 6.94, 23.97], [-15.26, 14.19, 25.03], [-0.51, 7.26, 25.03], [-14.81, 14.83, 25.93], [-0.14, 7.58, 26.1], [-3.12, 9.04, 25.72], [-0.74, 4.09, 25.68], [-3.8, 5.65, 26.35], [-4.81, 6.08, 25.94], [-5.73, 7.04, 27.59], [-12.9, 8.76, 6.71], [-10.54, 14.16, 7.08], [-11.65, 14.04, 7.46], [-13.59, 16.26, 7.95], [-11.07, 10.98, 7.83], [-7.88, 11.64, 8.79], [-14.1, 11.75, 8.75], [-11.36, 7.19, 9.32], [-14.11, 12.78, 9.3], [-11.36, 8.24, 9.86], [-14.14, 13.82, 9.87], [-8.42, 9.19, 10.66], [-14.44, 9.14, 10.53], [-16.68, 11.51, 11.06], [-10.58, 11.51, 11.08], [-11.41, 11.05, 11.77], [-5.34, 11.05, 11.76], [-12.23, 10.58, 12.47], [-6.15, 10.58, 12.47], [-14.38, 12.92, 13.08], [-11.77, 7.43, 13.08], [-8.72, 8.36, 13.69], [-11.34, 13.85, 13.69], [-8.72, 9.35, 14.34], [-11.34, 14.84, 14.34], [-8.72, 10.34, 14.99], [-14.81, 10.34, 14.99], [-9.15, 5.78, 15.6], [-11.77, 11.27, 15.6], [-13.91, 13.62, 16.21], [-11.3, 8.13, 16.21], [-8.72, 13.19, 16.85], [-14.81, 13.19, 16.85], [-9.62, 12.77, 17.5], [-15.7, 12.77, 17.5], [-11.77, 15.11, 18.11], [-9.15, 9.62, 18.11], [-6.11, 10.55, 18.72], [-12.19, 10.55, 18.72], [-9.58, 6.05, 19.37], [-12.19, 11.54, 19.37], [-9.58, 7.04, 20.02], [-12.19, 12.53, 20.02], [-15.24, 13.46, 20.63], [-9.15, 13.46, 20.63], [-14.64, 10.28, 21.59], [-8.79, 10.26, 21.37], [-9.59, 9.74, 22.04], [-12.08, 15.28, 22.15], [-10.39, 9.19, 22.72], [-12.99, 14.81, 22.72], [-12.47, 11.75, 23.17], [-6.34, 11.5, 22.94], [1.6, 2.64, 24.18], [-9.39, 12.19, 24.06], [-6.59, 8.76, 25.01], [-9.12, 12.63, 25.12], [-6.22, 9.37, 25.94], [-8.92, 13.05, 26.21], [-11.65, 14.77, 25.63], [-9.56, 9.28, 25.66], [-12.51, 11.39, 26.45], [-13.63, 11.98, 26.34], [-14.33, 12.36, 27.44], [-12.83, 13.47, 39.37], [-10.96, 14.09, 38.68], [-12.56, 11.52, 38.63], [-10.61, 12.11, 38.15], [-12.39, 9.34, 38.24], [-10.29, 9.94, 37.68], [-8.66, 12.8, 37.35], [-13.47, 11.99, 36.82], [-11.75, 14.72, 36.82], [-13.25, 9.86, 36.15], [-11.48, 12.71, 36.07], [-9.37, 13.24, 35.46], [-14.23, 12.41, 34.78], [-12.47, 15.26, 34.72], [-13.96, 10.39, 34.11], [-12.23, 13.13, 34.11], [-10.14, 13.73, 33.54], [-11.95, 11.03, 33.33], [-9.86, 11.63, 32.78], [-11.58, 8.88, 32.77], [-13.09, 13.62, 32.14], [-14.81, 10.96, 32.09], [-12.69, 11.51, 31.45], [-10.6, 12.03, 30.77], [-12.29, 9.42, 30.75], [-10.34, 10.03, 30.03], [-8.61, 12.77, 30.08], [-13.5, 12.02, 29.49], [-11.76, 14.74, 29.51], [-13.28, 9.87, 28.73], [-11.49, 12.74, 28.72], [-9.5, 13.32, 28.29], [-11.43, 10.73, 28.11], [-9.35, 9.35, 39.37], [-7.48, 9.97, 38.68], [-9.08, 7.4, 38.63], [-7.12, 7.99, 38.15], [-5.44, 10.71, 38.24], [-6.81, 5.82, 37.68], [-5.17, 8.68, 37.35], [-9.98, 7.87, 36.82], [-8.27, 10.6, 36.82], [-6.3, 11.23, 36.15], [-8.0, 8.59, 36.07], [-5.89, 9.12, 35.46], [-10.74, 8.29, 34.78], [-8.99, 11.14, 34.72], [-7.01, 11.76, 34.11], [-8.74, 9.01, 34.11], [-6.66, 9.61, 33.54], [-8.47, 6.91, 33.33], [-6.37, 7.51, 32.78], [-4.64, 10.26, 32.76], [-9.6, 9.51, 32.14], [-7.86, 12.33, 32.08], [-9.23, 7.39, 31.41], [-7.14, 8.0, 30.81], [-5.4, 10.76, 30.72], [-6.88, 5.92, 30.08], [-5.13, 8.66, 30.04], [-9.95, 7.86, 29.52], [-8.28, 10.64, 29.4], [-6.26, 11.29, 28.6], [-8.01, 8.57, 28.66], [-6.07, 9.13, 28.19], [-7.64, 6.54, 28.27], [-5.87, 5.23, 39.37], [-4.0, 5.86, 38.68], [-2.13, 8.77, 38.63], [-3.64, 3.87, 38.15], [-1.96, 6.59, 38.24], [0.14, 7.19, 37.68], [-1.69, 4.56, 37.35], [-3.03, 9.24, 36.82], [-4.78, 6.48, 36.82], [-2.82, 7.11, 36.15], [-4.52, 4.47, 36.07], [-2.41, 5.0, 35.46], [-3.79, 9.66, 34.78], [-5.5, 7.02, 34.72], [-3.53, 7.64, 34.11], [-5.26, 4.89, 34.11], [-3.17, 5.49, 33.54], [-1.51, 8.28, 33.33], [-2.88, 3.39, 32.78], [-1.14, 6.13, 32.78], [-6.14, 5.39, 32.16], [-4.38, 8.23, 32.1], [-2.26, 8.76, 31.43], [-3.59, 3.8, 30.77], [-1.85, 6.63, 30.74], [0.13, 7.27, 30.06], [-1.63, 4.51, 30.03], [-2.97, 9.21, 29.56], [-4.83, 6.57, 29.33], [-2.72, 7.21, 28.68], [-4.53, 4.36, 28.71], [-2.65, 5.14, 28.24], [-0.72, 7.82, 28.22], [1.08, 6.6, 39.37], [-0.52, 1.74, 38.68], [1.35, 4.65, 38.63], [3.31, 5.24, 38.15], [1.52, 2.47, 38.24], [-13.77, 14.06, 37.68], [-15.61, 11.42, 37.35], [0.45, 5.12, 36.82], [-1.3, 2.36, 36.82], [0.66, 2.99, 36.15], [2.43, 5.84, 36.07], [-16.32, 11.87, 35.46], [-0.31, 5.54, 34.78], [-2.02, 2.9, 34.72], [-0.05, 3.52, 34.11], [1.69, 6.26, 34.11], [0.31, 1.37, 33.54], [1.97, 4.16, 33.33], [-13.34, 15.75, 32.77], [-15.07, 13.0, 32.78], [0.84, 6.76, 32.14], [-0.89, 4.09, 32.08], [1.21, 4.66, 31.4], [-14.09, 16.18, 30.75], [1.56, 2.55, 30.77], [-13.85, 14.15, 30.05], [-15.57, 11.4, 30.09], [0.49, 5.11, 29.49], [-1.28, 2.38, 29.39], [0.71, 3.04, 28.62], [2.48, 5.8, 28.6], [-16.32, 11.97, 28.29], [-14.73, 14.65, 28.14]], "relaxed_positions_A": [[-4.2, 3.27, 6.71], [-1.84, 8.67, 7.08], [-2.96, 8.55, 7.46], [-4.9, 10.77, 7.95], [-2.37, 5.49, 7.83], [0.82, 6.14, 8.79], [-5.4, 6.26, 8.75], [-2.66, 1.7, 9.32], [-5.42, 7.29, 9.3], [-2.66, 2.74, 9.86], [-5.44, 8.32, 9.87], [0.28, 3.69, 10.66], [-5.74, 3.65, 10.53], [-7.98, 6.02, 11.06], [-1.88, 6.02, 11.08], [-2.71, 5.55, 11.77], [3.36, 5.55, 11.76], [-3.54, 5.08, 12.47], [2.55, 5.08, 12.47], [-5.68, 7.43, 13.08], [-3.07, 1.94, 13.08], [-0.03, 2.87, 13.69], [-2.64, 8.36, 13.69], [-0.03, 3.86, 14.34], [-6.11, 3.86, 14.34], [-0.03, 4.85, 14.99], [-6.11, 4.85, 14.99], [-0.45, 0.29, 15.6], [-3.07, 5.78, 15.6], [-5.22, 8.13, 16.21], [-2.6, 2.63, 16.21], [-3.5, 2.21, 16.85], [-6.11, 7.7, 16.85], [-0.92, 7.27, 17.5], [-7.0, 7.27, 17.5], [-3.07, 9.62, 18.11], [-0.45, 4.13, 18.11], [2.59, 5.06, 18.72], [-3.5, 5.06, 18.72], [-0.88, 0.56, 19.37], [-3.5, 6.05, 19.37], [-0.88, 1.55, 20.02], [-3.5, 7.04, 20.02], [-6.54, 7.97, 20.63], [-0.45, 7.97, 20.63], [-6.11, 4.85, 21.15], [0.1, 4.85, 21.25], [-0.71, 4.27, 21.88], [-3.43, 9.8, 21.85], [-1.52, 3.69, 22.51], [-4.21, 9.26, 22.54], [-3.69, 6.0, 22.8], [2.32, 6.13, 23.37], [-6.89, 8.01, 24.08], [-0.78, 7.1, 23.82], [-15.06, 14.02, 25.0], [-0.6, 7.31, 24.97], [-14.78, 14.85, 25.8], [-0.46, 7.43, 26.14], [-3.56, 8.32, 25.74], [-0.57, 3.98, 25.66], [-3.42, 4.99, 26.39], [-4.01, 4.89, 25.41], [-5.97, 7.17, 27.62], [-12.9, 8.76, 6.71], [-10.54, 14.16, 7.08], [-11.65, 14.04, 7.46], [-13.59, 16.26, 7.95], [-11.07, 10.98, 7.83], [-7.88, 11.64, 8.79], [-14.1, 11.75, 8.75], [-11.36, 7.19, 9.32], [-14.11, 12.78, 9.3], [-11.36, 8.24, 9.86], [-14.14, 13.82, 9.87], [-8.42, 9.19, 10.66], [-14.44, 9.14, 10.53], [-16.68, 11.51, 11.06], [-10.58, 11.51, 11.08], [-11.41, 11.05, 11.77], [-5.34, 11.05, 11.76], [-12.23, 10.58, 12.47], [-6.15, 10.58, 12.47], [-14.38, 12.92, 13.08], [-11.77, 7.43, 13.08], [-8.72, 8.36, 13.69], [-11.34, 13.85, 13.69], [-8.72, 9.35, 14.34], [-11.34, 14.84, 14.34], [-8.72, 10.34, 14.99], [-14.81, 10.34, 14.99], [-9.15, 5.78, 15.6], [-11.77, 11.27, 15.6], [-13.91, 13.62, 16.21], [-11.3, 8.13, 16.21], [-8.72, 13.19, 16.85], [-14.81, 13.19, 16.85], [-9.62, 12.77, 17.5], [-15.7, 12.77, 17.5], [-11.77, 15.11, 18.11], [-9.15, 9.62, 18.11], [-6.11, 10.55, 18.72], [-12.19, 10.55, 18.72], [-9.58, 6.05, 19.37], [-12.19, 11.54, 19.37], [-9.58, 7.04, 20.02], [-12.19, 12.53, 20.02], [-15.24, 13.46, 20.63], [-9.15, 13.46, 20.63], [-14.72, 10.35, 21.2], [-8.64, 10.33, 21.23], [-9.46, 9.76, 21.87], [-12.13, 15.38, 21.83], [-10.28, 9.2, 22.5], [-13.01, 14.92, 22.47], [-12.33, 11.65, 22.83], [-6.33, 11.56, 23.26], [2.02, 2.23, 24.21], [-9.35, 12.56, 23.85], [-6.65, 8.73, 24.98], [-9.3, 12.84, 25.0], [-6.44, 9.5, 25.86], [-9.2, 13.13, 26.13], [-11.33, 15.58, 25.66], [-9.58, 9.28, 25.68], [-11.86, 11.47, 26.45], [-12.2, 12.17, 25.6], [-14.71, 12.6, 27.65], [-12.96, 13.51, 39.43], [-11.1, 14.13, 38.74], [-12.69, 11.56, 38.69], [-10.74, 12.15, 38.21], [-12.53, 9.38, 38.3], [-10.43, 9.98, 37.74], [-8.79, 12.84, 37.41], [-13.6, 12.03, 36.88], [-11.88, 14.76, 36.88], [-13.38, 9.9, 36.21], [-11.62, 12.75, 36.13], [-9.51, 13.28, 35.52], [-14.36, 12.45, 34.84], [-12.6, 15.3, 34.78], [-14.1, 10.43, 34.17], [-12.36, 13.17, 34.17], [-10.27, 13.77, 33.6], [-12.08, 11.07, 33.39], [-10.0, 11.68, 32.83], [-11.73, 8.92, 32.83], [-13.24, 13.65, 32.2], [-14.95, 11.02, 32.16], [-12.86, 11.56, 31.48], [-10.77, 12.09, 30.82], [-12.47, 9.45, 30.8], [-10.49, 10.06, 30.19], [-8.77, 12.82, 30.13], [-13.66, 12.04, 29.41], [-11.89, 14.77, 29.49], [-13.38, 9.9, 28.72], [-11.59, 12.75, 28.77], [-9.63, 13.34, 28.29], [-11.41, 10.67, 28.3], [-9.48, 9.39, 39.43], [-7.62, 10.01, 38.74], [-9.21, 7.44, 38.69], [-7.26, 8.03, 38.21], [-5.58, 10.75, 38.3], [-6.94, 5.86, 37.74], [-5.31, 8.72, 37.41], [-10.12, 7.91, 36.88], [-8.4, 10.64, 36.88], [-6.43, 11.27, 36.21], [-8.13, 8.63, 36.13], [-6.03, 9.16, 35.52], [-10.88, 8.33, 34.84], [-9.12, 11.18, 34.78], [-7.15, 11.8, 34.17], [-8.88, 9.05, 34.17], [-6.79, 9.65, 33.6], [-8.6, 6.95, 33.39], [-6.51, 7.55, 32.82], [-4.77, 10.29, 32.82], [-9.76, 9.54, 32.22], [-8.01, 12.38, 32.17], [-9.38, 7.44, 31.47], [-7.28, 7.99, 30.83], [-5.53, 10.79, 30.77], [-7.01, 5.95, 30.12], [-5.28, 8.7, 30.09], [-10.13, 7.88, 29.56], [-8.43, 10.71, 29.46], [-6.45, 11.36, 28.66], [-8.19, 8.61, 28.71], [-6.23, 9.21, 28.25], [-7.8, 6.56, 28.28], [-6.0, 5.27, 39.43], [-4.13, 5.9, 38.74], [-2.26, 8.81, 38.69], [-3.78, 3.91, 38.21], [-2.09, 6.63, 38.3], [0.01, 7.23, 37.74], [-1.83, 4.6, 37.41], [-3.17, 9.28, 36.88], [-4.92, 6.52, 36.88], [-2.95, 7.15, 36.21], [-4.65, 4.51, 36.13], [-2.54, 5.04, 35.52], [-3.93, 9.7, 34.84], [-5.64, 7.06, 34.78], [-3.66, 7.68, 34.17], [-5.4, 4.93, 34.17], [-3.31, 5.53, 33.6], [-1.65, 8.32, 33.39], [-3.03, 3.43, 32.84], [-1.28, 6.18, 32.83], [-6.29, 5.43, 32.2], [-4.53, 8.28, 32.15], [-2.42, 8.82, 31.48], [-3.77, 3.86, 30.82], [-2.0, 6.69, 30.79], [-0.05, 7.32, 30.14], [-1.77, 4.57, 30.16], [-3.13, 9.26, 29.56], [-5.0, 6.63, 29.28], [-2.86, 7.24, 28.73], [-4.67, 4.39, 28.76], [-2.74, 5.14, 28.35], [-0.87, 7.85, 28.24], [0.95, 6.64, 39.43], [-0.65, 1.78, 38.74], [1.22, 4.69, 38.69], [3.18, 5.28, 38.21], [1.39, 2.51, 38.3], [-13.91, 14.1, 37.74], [-15.74, 11.46, 37.41], [0.32, 5.16, 36.88], [-1.44, 2.4, 36.88], [0.53, 3.03, 36.21], [2.3, 5.88, 36.13], [-16.46, 11.91, 35.52], [-0.44, 5.58, 34.84], [-2.16, 2.94, 34.78], [-0.18, 3.56, 34.17], [1.56, 6.3, 34.17], [0.17, 1.41, 33.6], [1.83, 4.2, 33.39], [-13.48, 15.8, 32.83], [-15.2, 13.04, 32.83], [0.69, 6.8, 32.21], [-1.04, 4.15, 32.18], [1.06, 4.7, 31.47], [-14.24, 16.21, 30.82], [1.43, 2.59, 30.83], [-14.0, 14.18, 30.12], [-15.72, 11.43, 30.16], [0.35, 5.16, 29.55], [-1.47, 2.43, 29.46], [0.55, 3.11, 28.74], [2.28, 5.83, 28.64], [-16.51, 12.04, 28.37], [-14.84, 14.6, 28.19]], "largest_force_eV_per_A": 0.058}, "notes_on_the_results": {"warnings": ["CsN₃'s bare levels, and so the dipole, are those of its partly filled plane, and may be far from a real surface's. So may the line-up, where the crystals hardly bond.", "The joined cell has rearranged, moving an atom of N in CsN₃ by 2.3 Å, and another search could end elsewhere.", "The crystals have begun to react or mix, and the values include that. These atoms have lost at least half of their shortest bonds to their own crystal, and are bonded to the other: 2 N of CsN₃ (from N to Nb)."]}, "run_times": ["structure search with the learned potential PET-MAD and D3 (260 atoms): 1,101 s on 16 vCPUs (AMD EPYC).", "r²SCAN+rVV10 potentials and edges of a bulk crystal in our DFT code (8 atoms): 6 s on 16 vCPUs (AMD EPYC).", "HSE06 band edges of a bulk crystal in our DFT code (8 atoms): 7 s on 16 vCPUs (AMD EPYC).", "r²SCAN+rVV10 relaxation of a slab in our DFT code, 4 runs (260 atoms): 384 to 2,437 s each on 60 vCPUs (Intel Xeon).", "r²SCAN+rVV10 single point of a slab in our DFT code, 3 runs (260 atoms): 279 to 568 s each on 60 vCPUs (AMD EPYC, Intel Xeon).", "r²SCAN+rVV10 relaxation of a slab in our DFT code, 4 runs (128 to 132 atoms): 271 to 397 s each on 16 vCPUs (Intel Xeon).", "r²SCAN+rVV10 single point of a slab in our DFT code, 4 runs (128 to 132 atoms): 132 to 449 s each on 16 vCPUs (Intel Xeon).", "r²SCAN+rVV10 relaxation of a slab in our DFT code (260 atoms): 3,631 s on 60 vCPUs (Intel Xeon)."]}